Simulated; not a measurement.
{"series": "Ordered monolayers: R–NH₂ → RNH₂*; bare tetragonal SrTiO₃(001), TiO₂-ended; 2.20 molecules per nm²", "what_changes": "the tail", "about": "These values are gathered from the members' own records, and the series may have further members that aren't given here. A pair of members is compared in the methods that have both. The methods disagree on it if two put it in opposite orders, each by more than any stated margin, and it's otherwise too close to tell if one is within that margin. Signs are counted likewise. A percentage is null where the mean size is within the margin. Agreement between methods doesn't show that they're right.", "quantities": [{"quantity": "the energy of the equation, per molecule, in eV", "methods_and_checks": ["Plane-wave PAW DFT in VASP 6.6.1, at 0 K with no vibrations. rev-vdW-DF2 relaxed the structures, and r²SCAN+rVV10, optB88-vdW and BEEF-vdW are single points on those. These calculations missed our marks against measured monolayers, as their changes of work function are off by 69 to 87%, mostly too negative, and their energies are unchecked. A second, harder search of 55 random layers found a packing over 0.1 eV lower for 3 of them, by up to 0.3 eV (16%). It moved their changes of work function, which depend strongly on the packing, by about 0.14 eV (12%) on average, and by up to 1.6 eV."], "members": [{"member": "R = phenyl", "rev-vdW-DF2": -1.34, "r²SCAN+rVV10": -1.49, "optB88-vdW": -1.55, "BEEF-vdW": -1.01}, {"member": "R = 1H,1H,2H,2H-perfluorodecyl", "rev-vdW-DF2": -1.95, "r²SCAN+rVV10": -2.25, "optB88-vdW": -2.48, "BEEF-vdW": -1.79}], "agreement": {"margin": 0.1, "all methods": {"on_each_member's_sign": {"agree": 2, "disagree": 0}, "on_each_pair's_order": {"agree": 1, "disagree": 0}}, "r²SCAN+rVV10 against rev-vdW-DF2": {"on_each_member's_sign": {"agree": 2, "disagree": 0}, "on_each_pair's_order": {"agree": 1, "disagree": 0}, "mean_difference": -0.225, "mean_absolute_difference_as_percent_of_the_mean_size": 13.7, "mean_absolute_difference_in_changes_between_members_as_percent_of_their_mean_size": 24.6}, "optB88-vdW against rev-vdW-DF2": {"on_each_member's_sign": {"agree": 2, "disagree": 0}, "on_each_pair's_order": {"agree": 1, "disagree": 0}, "mean_difference": -0.37, "mean_absolute_difference_as_percent_of_the_mean_size": 22.5, "mean_absolute_difference_in_changes_between_members_as_percent_of_their_mean_size": 52.5}, "BEEF-vdW against rev-vdW-DF2": {"on_each_member's_sign": {"agree": 2, "disagree": 0}, "on_each_pair's_order": {"agree": 1, "disagree": 0}, "mean_difference": 0.245, "mean_absolute_difference_as_percent_of_the_mean_size": 14.9, "mean_absolute_difference_in_changes_between_members_as_percent_of_their_mean_size": 27.9}}}, {"quantity": "the change of work function, in eV", "methods_and_checks": ["Plane-wave PAW DFT in VASP 6.6.1, at 0 K with no vibrations. rev-vdW-DF2 relaxed the structures, and r²SCAN+rVV10, optB88-vdW and BEEF-vdW are single points on those. These calculations missed our marks against measured monolayers, as their changes of work function are off by 69 to 87%, mostly too negative, and their energies are unchecked. A second, harder search of 55 random layers found a packing over 0.1 eV lower for 3 of them, by up to 0.3 eV (16%). It moved their changes of work function, which depend strongly on the packing, by about 0.14 eV (12%) on average, and by up to 1.6 eV."], "members": [{"member": "R = phenyl", "rev-vdW-DF2": -1.27, "r²SCAN+rVV10": -1.27, "optB88-vdW": -1.28, "BEEF-vdW": -1.27}, {"member": "R = 1H,1H,2H,2H-perfluorodecyl", "rev-vdW-DF2": -0.97, "r²SCAN+rVV10": -0.95, "optB88-vdW": -0.97, "BEEF-vdW": -0.97}], "agreement": {"margin": 0.3, "all methods": {"on_each_member's_sign": {"agree": 2, "disagree": 0}, "on_each_pair's_order": {"agree": 0, "disagree": 0, "too_close_to_tell": 1}}, "r²SCAN+rVV10 against rev-vdW-DF2": {"on_each_member's_sign": {"agree": 2, "disagree": 0}, "on_each_pair's_order": {"agree": 0, "disagree": 0, "too_close_to_tell": 1}, "mean_difference": 0.01, "mean_absolute_difference_as_percent_of_the_mean_size": 0.9, "mean_absolute_difference_in_changes_between_members_as_percent_of_their_mean_size": 6.7}, "optB88-vdW against rev-vdW-DF2": {"on_each_member's_sign": {"agree": 2, "disagree": 0}, "on_each_pair's_order": {"agree": 0, "disagree": 0, "too_close_to_tell": 1}, "mean_difference": -0.005, "mean_absolute_difference_as_percent_of_the_mean_size": 0.4, "mean_absolute_difference_in_changes_between_members_as_percent_of_their_mean_size": 3.3}, "BEEF-vdW against rev-vdW-DF2": {"on_each_member's_sign": {"agree": 2, "disagree": 0}, "on_each_pair's_order": {"agree": 0, "disagree": 0, "too_close_to_tell": 1}, "mean_difference": 0.0, "mean_absolute_difference_as_percent_of_the_mean_size": 0.0, "mean_absolute_difference_in_changes_between_members_as_percent_of_their_mean_size": 0.0}}}]}